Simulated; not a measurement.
{"material": "F-43m GaN(110) on Fm-3m K₂O(110)", "family": "junctions of semiconductors and insulators", "design": {"substrate": "K2O", "film": "GaN F-43m", "fit": 1}, "method": "One abrupt interface between two stoichiometric slabs in vacuum, at 0 K, with the film strained to the substrate. Indices are on the axes of each space group's standard setting. Each crystal was relaxed beforehand in r²SCAN+rVV10 in VASP. The learned potential PET-MAD ranked its faces and endings, and with D3 chose the arrangement, and but for magnetic metals and some other magnets set the film's thinning and inner displacements and each slab's far face, which DFT holds as they are. r²SCAN+rVV10 in our DFT code (PAW, 480 eV, dipole correction) relaxed up to 6 Å on each side of the interface, and the same atoms of each slab alone, for up to three pairs of endings. The values are those of the pair with the highest work of separation less the cost of its two cuts, which is the potential's less what the bare slabs gain in DFT. Band edges are those of the unstrained bulk crystals in HSE06, plus any spin–orbit shift from r²SCAN in VASP, lined up by the atoms' potentials in each slab's middle, and followed to the interface along any field there.", "check_against_measurements": {"summary": "The valence offsets were compared with published measurements on 103 pairs, whatever face was measured, and the conduction offsets on 40, many of them derived from measured gaps. They were 0.91 and 0.93 eV off (root mean square). Half of the valence offsets were within 0.38 eV, but 19 missed by over 1 eV, and the worst by 3.9 eV. Sorted afterwards, those with a face that is said to be made neutral by a partly filled plane, or with a warning of a field, did no better than predicting no change, and those with a gap of over 6 eV were about 1.2 eV off. The work and the dipole are unchecked. About a fifth of the library was added after this comparison: most of its magnets, ordered alloys and semimetals, every crystal of over 24 atoms, and those with Pr, Nd or a noble gas.", "properties": {"valence offset": {"bar": "missed, with a mean error in a change of 0.92 eV, against a bar of 0.35 and 1.76 for predicting no change", "least_change_taken_as_resolved": "0.95 eV"}, "conduction offset": {"bar": "missed, with a mean error in a change of 0.70 eV, against a bar of 0.35 and 1.42 for predicting no change", "least_change_taken_as_resolved": "0.95 eV"}}}, "known_limit": "Our DFT code often warns that a k-mesh, which is shifted off Γ, lacks the crystal's symmetry. For 107 bulk crystals with that warning, the HSE06 gaps were within 0.1 eV of VASP's. Its effect on the slabs is untested.", "warnings": ["Nothing tests how far the two crystals would react in time, or whether this interface could be grown. Other faces, endings or oxygen contents can give very different values."], "substrate": {"formula": "K2O", "space_group": "Fm-3m", "lattice_lengths_A": [6.331, 6.331, 6.331], "face": "(110)", "cells_in_the_ending": 1, "outer_planes_before_relaxing": "K₂O, K₂O at 2.2 Å", "on_the_relaxed_bare_face": "each element's outermost atom lies at a depth of 0.0 Å for K and 0.3 Å for O", "hse06_gap_eV": 3.22, "r2scan_rvv10_gap_without_spin_orbit_coupling_eV": 2.21, "spin_orbit_coupling_included": false, "bare_ionisation_energy_eV": 3.22, "bare_electron_affinity_eV": 0.0}, "film": {"formula": "GaN", "space_group": "F-43m", "lattice_lengths_A": [4.497, 4.497, 4.497], "face": "(110)", "cells_in_the_ending": 1, "outer_planes_before_relaxing": "GaN, GaN at 1.6 Å", "on_the_relaxed_bare_face": "each element's outermost atom lies at a depth of 0.0 Å for N and 0.2 Å for Ga", "note": "The lattice lengths are the unstrained crystal's, and the bare levels the strained film's.", "hse06_gap_eV": 3.0, "r2scan_rvv10_gap_without_spin_orbit_coupling_eV": 2.14, "spin_orbit_coupling_included": true, "bare_ionisation_energy_eV": 6.66, "bare_electron_affinity_eV": 3.65}, "fit": "2 cells of GaN(110) on 1 of K₂O(110), with [001] along [1-10], in 28.3 Å² and 75 atoms; the film is strained by −0.4% and −0.4% in the plane and +0.4% along its normal", "values": {"valence_offset_eV": 0.78, "conduction_offset_eV": 0.57, "work_of_separation_J_per_m2": 1.64, "shortest_distance_across_A": 1.89, "interface_dipole_eV": 4.22, "alignment": "staggered (type II), with the lower conduction edge in K₂O and the higher valence edge in GaN"}, "standard_errors": {}, "definitions": {"valence_offset_eV": "The film's valence edge less the substrate's.", "conduction_offset_eV": "The film's conduction edge less the substrate's.", "work_of_separation_J_per_m2": "The energy to part the interface into two relaxed slabs, with the film still strained.", "shortest_distance_across_A": "The shortest distance between an atom of the substrate and one of the film.", "interface_dipole_eV": "How far joining raises the film's levels against the substrate's, from where a common vacuum level puts them."}, "search": ["the learned potential PET-MAD, with D3's dispersion, relaxed 32 placings, and has a work of separation of 1.78 J/m² for this one", "K₂O ends, before relaxing and in one cell of its face, in K₂O, K₂O at 2.2 Å", "GaN ends, before relaxing and in one cell of its face, in GaN, GaN at 1.6 Å"], "other_endings": [], "bonding": "shortest distance across 1.89 Å (Ga–O, the film's atom first); contacts within 1.17 times their covalent radii and 0.7 Å of both atoms' shortest: Ga–O 3.5 per nm² at 1.89 Å, N–K 7.1 per nm² at 2.55–2.56 Å, Ga–K 3.5 per nm² at 3.16 Å", "structure": {"cell_A": [[4.477, 0.0, 0.0], [0.0, 6.331, 0.0], [0.0, 0.0, 51.2]], "symbols": "K K O K K O K K O K K O K K O K K O K K O K K O K K O Ga N Ga N Ga N Ga N Ga N Ga N Ga N Ga N Ga N Ga N Ga N Ga N Ga N Ga N Ga N Ga N Ga N Ga N Ga N Ga N Ga N Ga N Ga N Ga N", "substrate_atoms": 27, "positions_from_the_learned_potential_A": [[2.24, 1.49, 6.84], [2.24, 4.84, 6.84], [4.47, 6.33, 7.12], [0.0, 4.73, 9.17], [4.47, 1.6, 9.17], [2.23, 3.17, 9.03], [2.24, 1.58, 11.38], [2.24, 4.75, 11.38], [0.0, 0.0, 11.38], [0.0, 4.75, 13.62], [0.0, 1.58, 13.62], [2.24, 3.17, 13.62], [2.24, 1.58, 15.86], [2.24, 4.75, 15.86], [0.0, 0.0, 15.86], [0.0, 4.75, 18.1], [0.0, 1.58, 18.1], [2.24, 3.17, 18.1], [2.21, 1.54, 20.27], [2.26, 4.71, 20.35], [4.48, 6.32, 20.39], [0.09, 4.77, 22.62], [4.38, 1.65, 22.48], [2.2, 3.09, 22.5], [2.02, 0.98, 24.47], [2.74, 3.98, 24.98], [4.18, 6.2, 24.85], [2.59, 4.73, 44.13], [3.49, 6.31, 44.36], [0.15, 3.15, 42.79], [1.25, 4.73, 42.75], [2.38, 4.73, 41.14], [3.5, 3.15, 41.16], [0.13, 3.15, 39.57], [1.26, 4.73, 39.57], [2.37, 4.73, 37.97], [3.5, 3.15, 37.97], [0.13, 6.31, 36.38], [1.26, 4.73, 36.38], [2.37, 4.73, 34.78], [3.5, 6.31, 34.78], [0.13, 3.15, 33.19], [1.26, 4.73, 33.19], [2.37, 4.74, 31.6], [3.48, 3.15, 31.62], [0.14, 3.15, 30.07], [1.26, 4.73, 30.02], [2.38, 4.76, 28.41], [3.46, 3.14, 28.47], [0.38, 3.13, 27.21], [1.23, 4.72, 26.89], [2.59, 1.56, 44.13], [3.49, 3.14, 44.36], [0.15, 6.31, 42.79], [1.25, 1.56, 42.75], [2.38, 1.56, 41.14], [3.5, 6.31, 41.16], [0.13, 6.31, 39.57], [1.26, 1.56, 39.57], [2.37, 1.56, 37.97], [3.5, 6.31, 37.97], [0.13, 3.15, 36.38], [1.26, 1.56, 36.38], [2.37, 1.56, 34.78], [3.5, 3.15, 34.78], [0.13, 6.31, 33.19], [1.26, 1.56, 33.19], [2.37, 1.55, 31.59], [3.51, 6.31, 31.58], [0.14, 6.31, 29.96], [1.26, 1.56, 30.01], [2.39, 1.52, 28.39], [3.52, 6.31, 28.33], [0.19, 6.29, 26.67], [1.26, 1.57, 26.83]], "relaxed_positions_A": [[2.24, 1.49, 6.84], [2.24, 4.84, 6.84], [4.47, 6.33, 7.12], [0.0, 4.73, 9.17], [4.47, 1.6, 9.17], [2.23, 3.17, 9.03], [2.24, 1.58, 11.38], [2.24, 4.75, 11.38], [0.0, 0.0, 11.38], [0.0, 4.75, 13.62], [0.0, 1.58, 13.62], [2.24, 3.17, 13.62], [2.24, 1.58, 15.86], [2.24, 4.75, 15.86], [0.0, 0.0, 15.86], [0.0, 4.75, 18.1], [0.0, 1.58, 18.1], [2.24, 3.17, 18.1], [2.21, 1.54, 20.28], [2.26, 4.71, 20.35], [4.48, 6.32, 20.37], [0.09, 4.76, 22.64], [4.39, 1.63, 22.5], [2.21, 3.09, 22.48], [2.03, 0.96, 24.46], [2.77, 3.95, 24.99], [4.18, 6.2, 24.85], [2.59, 4.74, 44.14], [3.49, 6.32, 44.37], [0.14, 3.15, 42.81], [1.25, 4.74, 42.77], [2.38, 4.74, 41.15], [3.5, 3.15, 41.18], [0.13, 3.15, 39.58], [1.25, 4.74, 39.58], [2.37, 4.74, 37.99], [3.49, 3.15, 37.99], [0.13, 6.32, 36.39], [1.25, 4.74, 36.39], [2.37, 4.74, 34.79], [3.49, 6.32, 34.79], [0.13, 3.15, 33.2], [1.25, 4.74, 33.2], [2.37, 4.75, 31.61], [3.48, 3.15, 31.63], [0.14, 3.15, 30.08], [1.26, 4.74, 30.03], [2.38, 4.78, 28.42], [3.46, 3.15, 28.48], [0.38, 3.14, 27.22], [1.24, 4.73, 26.88], [2.59, 1.57, 44.14], [3.49, 3.15, 44.37], [0.14, 6.32, 42.81], [1.25, 1.57, 42.77], [2.38, 1.57, 41.15], [3.5, 6.32, 41.18], [0.13, 6.32, 39.58], [1.25, 1.57, 39.58], [2.37, 1.57, 37.99], [3.49, 6.32, 37.99], [0.13, 3.15, 36.39], [1.25, 1.57, 36.39], [2.37, 1.57, 34.79], [3.49, 3.15, 34.79], [0.13, 6.32, 33.2], [1.25, 1.57, 33.2], [2.37, 1.56, 31.6], [3.5, 6.32, 31.59], [0.13, 6.32, 29.97], [1.26, 1.57, 30.01], [2.38, 1.53, 28.39], [3.52, 6.32, 28.34], [0.19, 6.3, 26.68], [1.26, 1.58, 26.82]], "largest_force_eV_per_A": 0.058}, "run_times": ["structure search with the learned potential PET-MAD and D3 (75 atoms): 155 s on 16 vCPUs (AMD EPYC).", "r²SCAN+rVV10 potentials and edges of a bulk crystal in our DFT code, 2 runs (2 to 3 atoms): 6 to 8 s each on 16 vCPUs (AMD EPYC).", "HSE06 band edges of a bulk crystal in our DFT code, 2 runs (2 to 3 atoms): 4 to 5 s each on 16 vCPUs (AMD EPYC).", "r²SCAN+rVV10 relaxation of a slab in our DFT code, 3 runs (27 to 75 atoms): 24 to 159 s each on 16 vCPUs (AMD EPYC, Intel Xeon).", "r²SCAN+rVV10 single point of a slab in our DFT code, 3 runs (27 to 75 atoms): 19 to 66 s each on 16 vCPUs (AMD EPYC)."]}